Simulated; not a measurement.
{"property": "local vibrational modes of a defect", "host": "bixbyite In₂O₃", "formula": "In2O3", "defect": "Ga on a site of In paired with an interstitial O", "symbol": "Ga_In–O_i", "charge": "+2", "space_group_of_the_host": "Ia-3", "series": ["Local modes of an interstitial O paired with another defect, in bixbyite In₂O₃", "Local modes of Ga_In–O_i in bixbyite In₂O₃, by charge", "Local modes of Ga_In–O_i(+2) across hosts"], "method": "Every value is calculated by DFT, and not measured, in the plane-wave PAW program VASP 6.6.1, and is in the meta-GGA r²SCAN unless it's under another method's name. The cell has 80 sites, on the lattice of r²SCAN in our DFT code, with one mean-value k-point, a cutoff of 500 eV and the PAW files Ga_d_GW, In_d and O_GW_new. Its charge has a uniform background, and its forces no correction for that. Each run began with a rough one in PBEsol, from neutral atoms, whose mismatch in charge can set off a BRMIX warning there. The form and spin that it starts from were the lowest at this charge in HSE06, in a search of many sites, shapes and spins in our DFT code, on an earlier build, in which this charge is stable for some Fermi levels. That leaves out states whose carrier spreads into the host's bands. Such a search misses a lower form in about 4% of cases. r²SCAN relaxed that start, and moved the light atom (O#1) by ±0.02 Å along three axes. The other force constants began as the perfect supercell's in r²SCAN, with guessed springs for new bonds. Those that a local mode needs were then calculated, by further moves along it, until at least 95% of it lay along calculated moves. That analysis is by our own code. To compare methods, the screened hybrid HSE06 and the GGAs PBEsol and RPBE were each set to relax the defect in that cell, and to move it there along the highest of those modes, up to three (only the highest of a degenerate set), allowing for a small change in their shape. All keep that one lattice. Each method's own would change its values. There is no dispersion term, spin–orbit coupling, temperature or zero-point expansion of the lattice.", "lab_check": "For modes of heavier atoms, r²SCAN passed a check against 45 measured lines in semiconductors, with none in an oxide. It found no mode for one. Its harmonic values of the rest were 2.0% off on average and 9% at worst, and its changes between defects in one host were 8% off, with the right sign in 269 of the 270 that were over 3%. HSE06 was about 2% off, and PBEsol and RPBE 3 to 4% too low. Over both H and heavier atoms, 45 isotope shifts were 4.6% off. Most of the measured lines were read in abstracts, reviews and tables, and no mode in a gap of the host's bands was among them.", "known_error": "In 95 defects in oxides, nitrides and other crystals with wide gaps, a cell of about twice this size changed local modes by 0.5% on average and 2.6% at most, but for one that relaxed otherwise. A 2×2×2 k-mesh changed those of about 120 defects by 0.2% on average and 3% at most. Harder PAW files at 950 eV changed 115 defects' modes by 0.5% on average and 7% at most. Moving every atom changed three defects' by at most 0.2%. A mode near a band's edge can count as local in one cell and not in another, and one can be missed if it's weakly localised, above all in a gap, or if it lies mostly on a displaced neighbour. Under 1,000 cm⁻¹ HSE06's values, which come from its forces, are now and then rough. ", "definitions": "A local mode here lies outside the perfect crystal's phonon bands (over 1% above their top, or in a gap and 2.5% clear of them), and has at least 30% of its kinetic energy on the light atoms and their neighbours. The defect's other atoms may have modes of their own, which are given apart, and only where they were calculated and lie over 2% above the bands. The point group is that of the atoms within about 3 Å of the defect, to 0.05 Å. Modes that it makes degenerate are given as one, at their mean, since the cell's shape and its k-points can split them, and can lower the point group too. Wavenumbers are harmonic unless they're called anharmonic, and are for each element's commonest isotope. Whether a mode shows in infrared absorption or Raman scattering isn't calculated. A light atom's force constants and own wavenumbers are with every other atom held, along its three principal axes, and aren't lines of a spectrum. Its quartiles are those of the wavenumbers among which its kinetic energy along that axis is shared once all atoms move. Inside the host's bands these are rough, since they rest mostly on the perfect crystal's force constants, and are no sharp lines. A small v is a vacancy.", "notes": ["The perfect host's force constants were calculated with the PAW file In_d_GW in place of In_d.", "In the search this charge was not stable in r²SCAN, so it may not occur in equilibrium."], "structure_in_r²SCAN": {"shape": "One O lies between the sites, with 2 O at 1.45 Å and 1 Ga at 1.94 Å. One Ga lies 0.68 Å from a 6-fold site of In, with 5 O at 1.89 to 2.02 Å. Those two atoms are 1.94 Å apart.", "point_group": "C1", "atoms_Å": {"O#1": "0.000 0.000 0.000", "O#2": "-1.278 0.546 0.399", "O#3": "0.582 0.525 -1.222", "Ga#4": "-0.314 -1.869 -0.424"}, "largest_force_left_eV/Å": 0.006}, "electrons_in_r²SCAN": {"net_spin_μB": 0, "least_gap_within_one_spin_at_the_k_point_eV": 2.55, "energies_of_other_net_spins_above_it_unrelaxed_eV": {"2 μB": 2.55}}, "top_of_the_host's_phonon_bands_in_r²SCAN": "628 cm⁻¹, from the force constants of a perfect cell of 160 sites. Those lack the long-range field of the longest longitudinal optical waves, which may lie higher, or in a gap. Without that field a gap among the optical bands can also close, and a mode in it then isn't listed.", "local_modes": [{"r²SCAN_wavenumber_cm⁻¹": 905, "degeneracy": 1, "lies": "44% above the host's phonon bands", "shares_of_its_kinetic_energy": {"O#1": 0.53, "O#2": 0.24, "O#3": 0.23}, "moves_for_a_longest_of_1": {"O#1": "0.37 -0.84 0.40", "O#2": "-0.54 0.40 0.02", "O#3": "0.09 0.38 -0.52"}, "changes_of_bonds_with_those_moves": {"O#1–O#2": 1.17, "O#1–O#3": 1.11, "O#1–Ga#4": -0.69}, "direction_of_O#1's_move": "22° from a ⟨111⟩ direction", "isotopes_in_r²SCAN": [{"change": "¹⁸O in place of ¹⁶O at O#1", "wavenumber_cm⁻¹": 878, "shift_cm⁻¹": -26.6}], "by_method_cm⁻¹": {"r²SCAN": 905, "HSE06": 1012, "PBEsol": 883, "RPBE": 854, "r²SCAN on a shifted 2×2×2 k-mesh": 907}, "methods'_range_as_%_of_their_mean": 17.3}, {"r²SCAN_wavenumber_cm⁻¹": 681, "degeneracy": 1, "lies": "8% above the host's phonon bands", "motion": "O#1 moves to and fro between O#2 and O#3, lengthening one distance as it shortens the other: an asymmetric stretch.", "shares_of_its_kinetic_energy": {"O#1": 0.42, "O#3": 0.19, "O#2": 0.19}, "moves_for_a_longest_of_1": {"O#1": "-0.75 -0.02 0.66", "O#2": "0.54 -0.33 -0.20", "O#3": "0.26 0.35 -0.51", "Ga#4": "-0.05 0.00 0.05"}, "changes_of_bonds_with_those_moves": {"O#1–O#2": -1.49, "O#1–O#3": 1.53}, "direction_of_O#1's_move": "4° from a ⟨110⟩ direction", "isotopes_in_r²SCAN": [{"change": "¹⁸O in place of ¹⁶O at O#1", "wavenumber_cm⁻¹": 666, "shift_cm⁻¹": -15.1}], "by_method_cm⁻¹": {"r²SCAN": 681, "HSE06": 880, "PBEsol": 637, "RPBE": 629, "r²SCAN on a shifted 2×2×2 k-mesh": 685}, "methods'_range_as_%_of_their_mean": 35.6}], "light_atoms_in_r²SCAN": [{"atom": "O#1", "neighbours_Å": {"O#2": 1.446, "O#3": 1.452, "Ga#4": 1.942}, "principal_axes": [{"axis": "0.31 -0.89 0.33", "force_constant_eV/Å²": 29.9, "own_wavenumber_cm⁻¹": 713, "quartiles_cm⁻¹": [490, 900, 900]}, {"axis": "0.76 0.03 -0.65", "force_constant_eV/Å²": 15.9, "own_wavenumber_cm⁻¹": 519, "quartiles_cm⁻¹": [260, 590, 680]}, {"axis": "-0.56 -0.45 -0.69", "force_constant_eV/Å²": 9.18, "own_wavenumber_cm⁻¹": 395, "quartiles_cm⁻¹": [230, 430, 470]}]}], "bonds_by_method_Å": {"mean from O#1 to O#2 and O#3": {"r²SCAN": 1.449, "HSE06": 1.409, "PBEsol": 1.446, "RPBE": 1.465, "r²SCAN on a shifted 2×2×2 k-mesh": 1.449}}, "host_crystal": {"primitive_cell_Å": ["5.0785 5.0785 5.0785", "5.0785 -5.0785 -5.0785", "-5.0785 5.0785 -5.0785"], "supercell_matrices": {"80 sites": [[1, 0, 1], [0, 1, 1], [-1, -1, 0]]}}, "run_times": ["r²SCAN relaxation, force constants and local modes, in VASP, in the small cell (81 atoms): 7,447 s on 16 vCPUs (AMD EPYC).", "HSE06 relaxation and displacements, in VASP, in the small cell (81 atoms): 3,382 s on 32 vCPUs (AMD EPYC).", "PBEsol relaxation and displacements, in VASP, in the small cell (81 atoms): 586 s on 16 vCPUs (AMD EPYC).", "RPBE relaxation and displacements, in VASP, in the small cell (81 atoms): 623 s on 16 vCPUs (AMD EPYC).", "r²SCAN relaxation and displacements, in VASP, in the small cell, on a 2×2×2 k-mesh (81 atoms): 1,315 s on 32 vCPUs (AMD EPYC).", "r²SCAN single point at another spin, in VASP, in the small cell (81 atoms): 330 s on 16 vCPUs (AMD EPYC)."]}